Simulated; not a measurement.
{"series": "Ordered monolayers: R = butyl; bare Ru(0001); 4.54 molecules per nm²", "what_changes": "the head", "about": "These values are gathered from the members' own records, and the series may have further members that aren't given here. A pair of members is compared in the methods that have both. The methods disagree on it if two put it in opposite orders, each by more than any stated margin, and it's otherwise too close to tell if one is within that margin. Signs are counted likewise. A percentage is null where the mean size is within the margin. Agreement between methods doesn't show that they're right.", "quantities": [{"quantity": "the energy of the equation, per molecule, in eV", "methods_and_checks": ["Plane-wave PAW DFT in VASP 6.6.1, at 0 K with no vibrations. rev-vdW-DF2 relaxed the structures, and r²SCAN+rVV10, optB88-vdW and BEEF-vdW are single points on those. These calculations missed our marks against measured monolayers, as their changes of work function are off by 69 to 87%, mostly too negative, and their energies are unchecked. A second, harder search of 55 random layers found a packing over 0.1 eV lower for 3 of them, by up to 0.3 eV (16%). It moved their changes of work function, which depend strongly on the packing, by about 0.14 eV (12%) on average, and by up to 1.6 eV."], "members": [{"member": "R–COOH → RCOO* + ½ H₂", "rev-vdW-DF2": -1.72, "r²SCAN+rVV10": -1.9, "optB88-vdW": -1.92, "BEEF-vdW": -1.25}, {"member": "R–C≡CH → RCC* + ½ H₂", "rev-vdW-DF2": -2.73, "r²SCAN+rVV10": -2.94, "optB88-vdW": -2.65, "BEEF-vdW": -2.08}, {"member": "R–NH₂ → RNH₂*", "rev-vdW-DF2": -1.3, "r²SCAN+rVV10": -1.38, "optB88-vdW": -1.39, "BEEF-vdW": -0.89}, {"member": "R–OH → RO* + ½ H₂", "rev-vdW-DF2": -1.02, "r²SCAN+rVV10": -1.11, "optB88-vdW": -1.16, "BEEF-vdW": -0.63}, {"member": "R–PO(OH)₂ → RPO₃* + H₂", "rev-vdW-DF2": -2.2, "r²SCAN+rVV10": -2.42, "optB88-vdW": -2.4, "BEEF-vdW": -1.56}, {"member": "R–PO(OH)₂ → RPO₃H* + ½ H₂", "rev-vdW-DF2": -2.35, "r²SCAN+rVV10": -2.69, "optB88-vdW": -2.55, "BEEF-vdW": -1.66}, {"member": "R–SH → RS* + ½ H₂", "rev-vdW-DF2": -2.42, "r²SCAN+rVV10": -2.61, "optB88-vdW": -2.44, "BEEF-vdW": -1.89}, {"member": "R–SO₃H → RSO₃* + ½ H₂", "rev-vdW-DF2": -2.07, "r²SCAN+rVV10": -2.43, "optB88-vdW": -2.27, "BEEF-vdW": -1.53}], "agreement": {"margin": 0.1, "all methods": {"on_each_member's_sign": {"agree": 8, "disagree": 0}, "on_each_pair's_order": {"agree": 23, "disagree": 1, "too_close_to_tell": 4}}, "r²SCAN+rVV10 against rev-vdW-DF2": {"on_each_member's_sign": {"agree": 8, "disagree": 0}, "on_each_pair's_order": {"agree": 26, "disagree": 0, "too_close_to_tell": 2}, "mean_difference": -0.209, "mean_absolute_difference_as_percent_of_the_mean_size": 10.6, "mean_absolute_difference_in_changes_between_members_as_percent_of_their_mean_size": 17.1}, "optB88-vdW against rev-vdW-DF2": {"on_each_member's_sign": {"agree": 8, "disagree": 0}, "on_each_pair's_order": {"agree": 25, "disagree": 0, "too_close_to_tell": 3}, "mean_difference": -0.121, "mean_absolute_difference_as_percent_of_the_mean_size": 7.1, "mean_absolute_difference_in_changes_between_members_as_percent_of_their_mean_size": 16.6}, "BEEF-vdW against rev-vdW-DF2": {"on_each_member's_sign": {"agree": 8, "disagree": 0}, "on_each_pair's_order": {"agree": 25, "disagree": 0, "too_close_to_tell": 3}, "mean_difference": 0.54, "mean_absolute_difference_as_percent_of_the_mean_size": 27.3, "mean_absolute_difference_in_changes_between_members_as_percent_of_their_mean_size": 19.5}}}, {"quantity": "the change of work function, in eV", "methods_and_checks": ["Plane-wave PAW DFT in VASP 6.6.1, at 0 K with no vibrations. rev-vdW-DF2 relaxed the structures, and r²SCAN+rVV10, optB88-vdW and BEEF-vdW are single points on those. These calculations missed our marks against measured monolayers, as their changes of work function are off by 69 to 87%, mostly too negative, and their energies are unchecked. A second, harder search of 55 random layers found a packing over 0.1 eV lower for 3 of them, by up to 0.3 eV (16%). It moved their changes of work function, which depend strongly on the packing, by about 0.14 eV (12%) on average, and by up to 1.6 eV."], "members": [{"member": "R–COOH → RCOO* + ½ H₂", "rev-vdW-DF2": -1.59, "r²SCAN+rVV10": -1.58, "optB88-vdW": -1.53, "BEEF-vdW": -1.41}, {"member": "R–C≡CH → RCC* + ½ H₂", "rev-vdW-DF2": -1.4, "r²SCAN+rVV10": -1.4, "optB88-vdW": -1.34, "BEEF-vdW": -1.23}, {"member": "R–NH₂ → RNH₂*", "rev-vdW-DF2": -2.93, "r²SCAN+rVV10": -3.01, "optB88-vdW": -2.92, "BEEF-vdW": -2.82}, {"member": "R–OH → RO* + ½ H₂", "rev-vdW-DF2": -1.79, "r²SCAN+rVV10": -1.74, "optB88-vdW": -1.74, "BEEF-vdW": -1.6}, {"member": "R–PO(OH)₂ → RPO₃* + H₂", "rev-vdW-DF2": -1.24, "r²SCAN+rVV10": -1.1, "optB88-vdW": -1.16, "BEEF-vdW": -0.98}, {"member": "R–PO(OH)₂ → RPO₃H* + ½ H₂", "rev-vdW-DF2": -2.74, "r²SCAN+rVV10": -2.69, "optB88-vdW": -2.68, "BEEF-vdW": -2.51}, {"member": "R–SH → RS* + ½ H₂", "rev-vdW-DF2": -2.01, "r²SCAN+rVV10": -1.99, "optB88-vdW": -1.96, "BEEF-vdW": -1.81}, {"member": "R–SO₃H → RSO₃* + ½ H₂", "rev-vdW-DF2": -3.07, "r²SCAN+rVV10": -3.05, "optB88-vdW": -3.01, "BEEF-vdW": -2.83}], "agreement": {"margin": 0.3, "all methods": {"on_each_member's_sign": {"agree": 8, "disagree": 0}, "on_each_pair's_order": {"agree": 22, "disagree": 0, "too_close_to_tell": 6}}, "r²SCAN+rVV10 against rev-vdW-DF2": {"on_each_member's_sign": {"agree": 8, "disagree": 0}, "on_each_pair's_order": {"agree": 22, "disagree": 0, "too_close_to_tell": 6}, "mean_difference": 0.0263, "mean_absolute_difference_as_percent_of_the_mean_size": 2.2, "mean_absolute_difference_in_changes_between_members_as_percent_of_their_mean_size": 7.9}, "optB88-vdW against rev-vdW-DF2": {"on_each_member's_sign": {"agree": 8, "disagree": 0}, "on_each_pair's_order": {"agree": 22, "disagree": 0, "too_close_to_tell": 6}, "mean_difference": 0.0538, "mean_absolute_difference_as_percent_of_the_mean_size": 2.6, "mean_absolute_difference_in_changes_between_members_as_percent_of_their_mean_size": 2.4}, "BEEF-vdW against rev-vdW-DF2": {"on_each_member's_sign": {"agree": 8, "disagree": 0}, "on_each_pair's_order": {"agree": 22, "disagree": 0, "too_close_to_tell": 6}, "mean_difference": 0.198, "mean_absolute_difference_as_percent_of_the_mean_size": 9.4, "mean_absolute_difference_in_changes_between_members_as_percent_of_their_mean_size": 6.5}}}]}